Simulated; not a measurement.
{"film": "amorphous Ga–Zn oxide (Ga:Zn = 1:5)", "defect": "an added N₂ molecule", "series": "N₂ molecules in amorphous Ga–Zn oxide (Ga:Zn = 1:5), from site to site", "method": "Plane-wave PAW DFT in our DFT code, at the one k-point (¼, ¼, ¼) and at the film's own fixed lattice. r²SCAN found the structures, with the middle of a smooth cutoff at 330 eV in the searches and then at 540 eV. HSE06, DD-PBE0 and HISS are single points at those structures, at 510 eV. DD-PBE0 has 1/ε∞ = 0.288 of exact exchange, by the film's calculated ε∞, and HISS is a double range-separated hybrid. An even number of electrons was relaxed without spin, and then tested for a lower magnetic state in r²SCAN, but not in the hybrids. \"HSE06, relaxed\" is no single point, but has each structure converged again in HSE06. At each charge DFT relaxed starting structures about the site. Where a first round of those gave a form of the wanted sort, with an even number of electrons, a learned potential proposed more. The lowest form of that sort was taken, which needn't be the lowest in the cell. Where hops were searched, it then settled, step by step, into any lower minimum that it reaches with its charge kept, either over less than 0.2 eV or, if that minimum is no hop away, by a way no higher than its lowest hop. The film wasn't annealed about it. Only whole, neutral N₂ was searched. The first starts lay within about 3.5 Å of the chosen O, and were followed wherever they relaxed to. No dispersion correction was added, which would lower a molecule's energy in the film. Its turning and rattling are treated as harmonic vibrations, which is crude in a wide void. A formation energy counts from the free molecule at rest. The edges are from a 2×2×2 mesh through Γ. Electrons that spread over more than a quarter of the atoms are the band's, and give no value. Atoms' charges and spins, lengths and harmonic wavenumbers are r²SCAN's, the last with all but the defect's own atoms held. A free energy adds the ideal gases, those atoms' modes and an O₂'s spin states, less the chosen O's three modes for each O of the film that those atoms include or replace, and no other change in the film's vibrations or edges. To see whether the glass itself had relaxed, each of r²SCAN's forms was undone and relaxed, which can miss a gain. A form one hop away wasn't, and may include one. It's the end of a hop that was recorded, and others may end lower. In, Ga and Zn count as bonded to O, F or N within 2.65, 2.35 and 2.5 Å, and to Cl within 0.35 more. Two anions are bonded within 2.1 Å, or 2.3 with Cl. A metal's count of O leaves out an added O₂. Its bond to O is broken or made if it passes that length by 0.15 Å on both sides. Coordinates are in Å from the middle of the defect's anions, or from the O that has most of a lone hole, as are a form's distances to the chosen site and to other forms. The film's change leaves out any atom that is added or taken out, with its bonds.", "film's_making": "The film is modelled by 7 cubic, periodic and stoichiometric cells of 150 atoms, with no surface and no hydrogen of their own. A learned potential cooled each from a melt, at 30 K/ps from 1,900 to 700 K, at no pressure. Most compositions were cooled more slowly, but those like this one then tend to crystallise. 1 more of this film's cells was dropped for beginning to crystallise. r²SCAN relaxed the cells to zero pressure, though a cube keeps a shear stress of about 1 GPa, and aged them: it put a vacancy (neutral, and +2) or a proton at each O, or a hydride beside each metal atom, relaxed, undid that and relaxed again, and kept any form that was over 0.04 eV lower with no O–O or metal–metal bond. A wider search can still find lower ones. A sputtered or ALD film isn't made so, and its structure may differ.", "known_errors": "At 30 sites of ten such defects in three compositions, r²SCAN's search was repeated with up to twice the starts and other random shakes. Of their 55 forms, 51 kept their energy within 0.05 eV. The other four differed by 0.3 to 0.5 eV (20 to 35% of r²SCAN's mean gap), two each way, so a search can miss a lower form. In cells four times as large, relaxed again in r²SCAN at the lower cutoff and with no new search, 55 formation energies moved by 0.13 eV, and 39 levels by 0.12 (root mean squares; both about 9% of that gap). Those of charged added O, of two holes and of two trapped electrons moved by up to 0.5. At the same structures, 16 r²SCAN levels differed in VASP by 0.04 eV, and 47 formation energies by 0.08 (root mean squares; 3 and 6% of that gap).", "lab_check": "No energy or level of this defect in an amorphous film was compared with a measurement, so those and their trends with composition are unchecked.", "cell": {"atoms": "Ga12 Zn60 O78", "side_Å": 12.29, "film's_density_g/cm³": 5.27}, "site": "cell 7, site 133, an O that was chosen beside its cell's widest void", "cell's_gap_eV": {"r²SCAN": 1.29, "HSE06": 2.47, "DD-PBE0": 3.54, "HISS": 3.37, "HSE06, relaxed": 2.52}, "charges": [{"charge": "0", "starting_structures": "27", "it_is": "an N₂ molecule", "bonds": ["N–N at 1.096 Å"], "its_anions": [{"atom": "N", "its_metals_(and_how_many_O_each_has)": "Zn at 2.43 Å (4 O)", "Bader_charge_e": -0.09}, {"atom": "N", "its_metals_(and_how_many_O_each_has)": "none", "Bader_charge_e": -0.01}], "from_the_chosen_site_Å": 2.31, "film's_change": {"furthest_move": "O by 0.55 Å", "move_over_0.5_Å": "1 O", "bonds_made": "1 Zn–O"}, "atoms_within_3.5_Å_xyz": "N 0.01 0.47 -0.28; N -0.01 -0.47 0.28; O 2.38 -0.91 0.50; Zn -0.84 1.33 2.23; O -1.90 -1.87 -0.74; O 0.89 0.58 2.71; O 0.21 -0.20 -2.91; Zn 0.32 1.77 -2.31; O -2.34 0.27 1.80; Ga -1.17 -1.32 -2.42; Ga -2.94 -0.83 0.46; O -0.30 2.91 1.08; Ga 2.47 0.31 1.90; Zn 1.49 3.02 0.40; O -1.60 2.28 -1.95; O 1.81 2.59 -1.44; Ga 1.99 -2.74 0.89", "its_own_atoms'_wavenumbers_cm⁻¹": [2366, 285, 234, 188, 165, 127], "formation_energy_eV": {"r²SCAN": 1.06, "HSE06": 1.46, "DD-PBE0": 1.41, "HISS": 1.28, "HSE06, relaxed": 1.46}, "to_add_for_a_free_energy_eV": {"against": "1 bar of N₂", "100 °C": 0.61}}], "note_on_the_runs": "A run of rough relaxations has up to four, with the time of all and the steps of the longest.", "run_times": ["rough r²SCAN relaxations of a search, in our DFT code, 8 runs (150 to 152 atoms): 103 to 727 s each on 4 vCPUs (AMD EPYC, Intel Xeon).", "relaxations with a learned potential, and not DFT (152 atoms): 7 s on one shared H100.", "r²SCAN relaxation and single point, in our DFT code (152 atoms): 180 s on 8 vCPUs (AMD EPYC).", "single points in HSE06, DD-PBE0, HISS, with the search for lower states, in our DFT code (152 atoms): 43 s on one H100.", "HSE06 relaxation and single point, in our DFT code (152 atoms): 22 s on one H100.", "r²SCAN force constants by finite differences, in our DFT code, 2 runs (150 to 152 atoms): 199 to 836 s each on 8 vCPUs (AMD EPYC, Intel Xeon).", "the molecule N₂ in each method, with its modes, in our DFT code (2 atoms): 271 s on 8 vCPUs (AMD EPYC 9755).", "rough r²SCAN relaxations of a search, in our DFT code (150 atoms): 8 s on one H200.", "r²SCAN relaxation and single point, in our DFT code (150 atoms): 10 s on one H200.", "single points in HSE06, DD-PBE0, HISS, with the search for lower states, in our DFT code (150 atoms): 32 s on one H200.", "HSE06 relaxation and single point, in our DFT code (150 atoms): 17 s on one H200.", "single points in r²SCAN, HSE06, DD-PBE0, HISS, with the search for lower states, in our DFT code (150 atoms): 103 s on one H200.", "single points in HSE06, with the search for lower states, in our DFT code (150 atoms): 28 s on one H200."]}